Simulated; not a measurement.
{"property": "local vibrational modes of a defect", "host": "4H-SiC", "formula": "SiC", "defect": "an interstitial N paired with an interstitial N", "symbol": "N_i–N_i", "charge": "-2", "space_group_of_the_host": "P6_3mc", "series": ["Local modes of an interstitial N paired with another defect, in 4H-SiC", "Local modes of N_i–N_i in 4H-SiC, by charge", "Local modes of N_i–N_i(-2) across hosts"], "method": "Every value is calculated by DFT, and not measured, in the plane-wave PAW program VASP 6.6.1, and is in the meta-GGA r²SCAN unless it's under another method's name. The cell has 96 sites, on the lattice of r²SCAN in our DFT code, with one mean-value k-point, a cutoff of 500 eV and the PAW files C_GW_new, N_GW_new and Si. Its charge has a uniform background, and its forces no correction for that. Each run began with a rough one in PBEsol, from neutral atoms, whose mismatch in charge can set off a BRMIX warning there. The form and spin that it starts from were the lowest at this charge in HSE06, in a search of many sites, shapes and spins in our DFT code, on an earlier build, in which this charge is stable for some Fermi levels. That leaves out states whose carrier spreads into the host's bands. Such a search misses a lower form in about 4% of cases. r²SCAN relaxed that start, and moved each light atom (N#1 and N#2) by ±0.02 Å along three axes. The other force constants began as the perfect supercell's in r²SCAN, with guessed springs for new bonds. Those that a local mode needs were then calculated, by further moves along it, until at least 95% of it lay along calculated moves. That analysis is by our own code. To compare methods, the screened hybrid HSE06 and the GGAs PBEsol and RPBE were each set to relax the defect in that cell, and to move it there along the highest of those modes, up to three (only the highest of a degenerate set), allowing for a small change in their shape. All keep that one lattice. Each method's own would change its values. There is no dispersion term, spin–orbit coupling, temperature or zero-point expansion of the lattice.", "lab_check": "For modes of heavier atoms, r²SCAN passed a check against 45 measured lines in semiconductors, with none in an oxide. It found no mode for one. Its harmonic values of the rest were 2.0% off on average and 9% at worst, and its changes between defects in one host were 8% off, with the right sign in 269 of the 270 that were over 3%. HSE06 was about 2% off, and PBEsol and RPBE 3 to 4% too low. Over both H and heavier atoms, 45 isotope shifts were 4.6% off. Most of the measured lines were read in abstracts, reviews and tables, and no mode in a gap of the host's bands was among them.", "known_error": "In 95 defects in oxides, nitrides and other crystals with wide gaps, a cell of about twice this size changed local modes by 0.5% on average and 2.6% at most, but for one that relaxed otherwise. A 2×2×2 k-mesh changed those of about 120 defects by 0.2% on average and 3% at most. Harder PAW files at 950 eV changed 115 defects' modes by 0.5% on average and 7% at most. Moving every atom changed three defects' by at most 0.2%. A mode near a band's edge can count as local in one cell and not in another, and one can be missed if it's weakly localised, above all in a gap, or if it lies mostly on a displaced neighbour. Under 1,000 cm⁻¹ HSE06's values, which come from its forces, are now and then rough. ", "definitions": "A local mode here lies outside the perfect crystal's phonon bands (over 1% above their top, or in a gap and 2.5% clear of them), and has at least 30% of its kinetic energy on the light atoms and their neighbours. The defect's other atoms may have modes of their own, which are given apart, and only where they were calculated and lie over 2% above the bands. The point group is that of the atoms within about 3 Å of the defect, to 0.05 Å. Modes that it makes degenerate are given as one, at their mean, since the cell's shape and its k-points can split them, and can lower the point group too. Wavenumbers are harmonic unless they're called anharmonic, and are for each element's commonest isotope. Whether a mode shows in infrared absorption or Raman scattering isn't calculated. A light atom's force constants and own wavenumbers are with every other atom held, along its three principal axes, and aren't lines of a spectrum. Its quartiles are those of the wavenumbers among which its kinetic energy along that axis is shared once all atoms move. Inside the host's bands these are rough, since they rest mostly on the perfect crystal's force constants, and are no sharp lines. A small v is a vacancy.", "notes": ["The partly guessed force constants suggest a further mode above the host's bands, on the defect's other atoms. It wasn't calculated, and may be false."], "structure_in_r²SCAN": {"shape": "One N lies 0.71 Å from a 4-fold site of C, with 1 C at 1.44 Å and 2 Si at 1.68 to 1.74 Å. One N lies between the sites, with 1 C at 1.44 Å and 3 Si at 1.81 to 1.86 Å. Those two atoms are 2.22 Å apart. Of the host's other atoms, these have drawn apart: Si–C from 1.88 to 2.75 Å.", "point_group": "Cs", "atoms_Å": {"N#1": "0.000 0.000 0.000", "N#2": "-0.007 2.100 -0.712", "C#3": "-0.011 1.342 0.510", "Si#4": "-0.008 -1.372 0.962", "Si#5": "-0.007 0.550 -1.655", "Si#6": "1.399 3.095 -1.395", "Si#7": "-1.416 3.095 -1.394", "Si#8": "1.657 1.691 1.166", "C#9": "1.634 1.377 -2.284", "C#10": "1.650 3.416 0.499", "C#11": "-0.011 -1.162 2.853", "Si#12": "-1.675 1.690 1.167", "C#13": "-1.651 1.380 -2.281"}, "largest_force_left_eV/Å": 0.007}, "electrons_in_r²SCAN": {"net_spin_μB": 0, "least_gap_within_one_spin_at_the_k_point_eV": 1.82, "energies_of_other_net_spins_above_it_unrelaxed_eV": {"2 μB": 1.95}}, "top_of_the_host's_phonon_bands_in_r²SCAN": "956 cm⁻¹, from the force constants of a perfect cell of 160 sites. Those lack the long-range field of the longest longitudinal optical waves, which may lie higher, or in a gap. Without that field a gap among the optical bands can also close, and a mode in it then isn't listed.", "local_modes": [{"r²SCAN_wavenumber_cm⁻¹": 1241, "degeneracy": 1, "lies": "30% above the host's phonon bands", "shares_of_its_kinetic_energy": {"N#1": 0.66, "C#3": 0.27, "Si#4": 0.04}, "moves_for_a_longest_of_1": {"N#1": "0.01 -1.00 0.10", "N#2": "0.00 0.15 -0.09", "C#3": "-0.03 0.60 0.34", "Si#4": "0.00 0.14 -0.10", "Si#5": "0.00 0.01 -0.07"}, "changes_of_bonds_with_those_moves": {"N#1–C#3": 1.58, "N#1–Si#4": -1.04, "N#1–Si#5": 0.47, "N#2–C#3": 0.13, "N#2–Si#5": 0.11, "N#2–Si#6": -0.13, "N#2–Si#7": -0.12}, "direction_of_N#1's_move": "84° from the c axis", "isotopes_in_r²SCAN": [{"change": "¹⁵N in place of ¹⁴N at N#1 and N#2", "wavenumber_cm⁻¹": 1214, "shift_cm⁻¹": -27.6}, {"change": "¹³C in place of ¹²C at C#3", "wavenumber_cm⁻¹": 1229, "shift_cm⁻¹": -12.0}], "by_method_cm⁻¹": {"r²SCAN": 1241, "HSE06": 1271, "PBEsol": 1229, "RPBE": 1223}, "methods'_range_as_%_of_their_mean": 3.9}, {"r²SCAN_wavenumber_cm⁻¹": 1133, "degeneracy": 1, "lies": "19% above the host's phonon bands", "motion": "It mainly stretches C#3–N#2.", "shares_of_its_kinetic_energy": {"N#2": 0.52, "C#3": 0.41}, "moves_for_a_longest_of_1": {"N#1": "0.00 0.13 -0.05", "N#2": "0.01 0.50 -0.86", "C#3": "-0.05 -0.48 0.84", "C#9": "-0.14 0.08 0.05", "C#13": "0.13 0.08 0.05"}, "changes_of_bonds_with_those_moves": {"N#1–C#3": -0.25, "N#1–Si#4": 0.15, "N#1–Si#5": -0.11, "N#2–C#3": 1.96, "N#2–Si#6": -0.62, "N#2–Si#7": -0.6}, "direction_of_N#2's_move": "30° from the c axis", "isotopes_in_r²SCAN": [{"change": "¹⁵N in place of ¹⁴N at N#1 and N#2", "wavenumber_cm⁻¹": 1114, "shift_cm⁻¹": -19.7}, {"change": "¹³C in place of ¹²C at C#3", "wavenumber_cm⁻¹": 1116, "shift_cm⁻¹": -17.5}], "by_method_cm⁻¹": {"r²SCAN": 1133, "HSE06": 1177, "PBEsol": 1146, "RPBE": 1126}, "methods'_range_as_%_of_their_mean": 4.5}, {"r²SCAN_wavenumber_cm⁻¹": 1049, "degeneracy": 1, "lies": "10% above the host's phonon bands", "motion": "It's shared by N#1 and N#2.", "shares_of_its_kinetic_energy": {"N#1": 0.44, "C#3": 0.31, "N#2": 0.1, "Si#4": 0.06, "C#9": 0.02}, "moves_for_a_longest_of_1": {"N#1": "-0.01 -0.27 0.96", "N#2": "-0.03 0.48 0.07", "C#3": "0.17 -0.73 -0.50", "Si#4": "0.00 0.19 -0.17", "Si#5": "0.00 0.03 -0.11", "C#9": "0.01 0.04 -0.23", "C#10": "-0.04 0.01 -0.04", "Si#12": "-0.08 0.00 0.03", "C#13": "0.00 0.05 -0.19"}, "changes_of_bonds_with_those_moves": {"N#1–C#3": -0.95, "N#1–Si#4": -1.03, "N#1–Si#5": 1.11, "N#2–C#3": 0.15, "N#2–Si#5": 0.48, "N#2–Si#6": -0.22, "N#2–Si#7": -0.28}, "direction_of_N#1's_move": "15° from the c axis", "isotopes_in_r²SCAN": [{"change": "¹⁵N in place of ¹⁴N at N#1 and N#2", "wavenumber_cm⁻¹": 1030, "shift_cm⁻¹": -19.2}, {"change": "¹³C in place of ¹²C at C#3", "wavenumber_cm⁻¹": 1036, "shift_cm⁻¹": -13.0}], "by_method_cm⁻¹": {"r²SCAN": 1049, "HSE06": 1061, "PBEsol": 1022, "RPBE": 1023}, "methods'_range_as_%_of_their_mean": 3.7}, {"r²SCAN_wavenumber_cm⁻¹": 1018, "degeneracy": 1, "lies": "6% above the host's phonon bands", "motion": "It's mostly a motion of other atoms, with under a tenth of its kinetic energy on N#1 and N#2.", "shares_of_its_kinetic_energy": {"C#3": 0.65, "Si#12": 0.08, "Si#8": 0.07, "N#2": 0.06, "C#13": 0.03}, "moves_for_a_longest_of_1": {"N#1": "0.03 -0.01 0.08", "N#2": "0.28 0.01 0.03", "C#3": "-1.00 -0.07 -0.07", "Si#8": "0.20 0.03 0.06", "C#9": "-0.02 0.01 0.09", "C#10": "-0.11 -0.03 -0.04", "Si#12": "0.21 -0.04 -0.07", "C#13": "-0.03 -0.01 -0.19"}, "changes_of_bonds_with_those_moves": {"N#2–Si#6": -0.22, "N#2–Si#7": 0.23}, "isotopes_in_r²SCAN": [{"change": "¹⁵N in place of ¹⁴N at N#1 and N#2", "wavenumber_cm⁻¹": 1016, "shift_cm⁻¹": -2.2}, {"change": "¹³C in place of ¹²C at C#3", "wavenumber_cm⁻¹": 993, "shift_cm⁻¹": -25.0}]}, {"r²SCAN_wavenumber_cm⁻¹": 707, "degeneracy": 1, "lies": "in the gap between the host's phonon bands, from 627 to 740 cm⁻¹", "shares_of_its_kinetic_energy": {"C#11": 0.15, "N#2": 0.15, "Si#5": 0.14, "C#3": 0.09, "C#10": 0.04, "N#1": 0.04, "Si#6": 0.03, "Si#7": 0.02, "C#9": 0.02}, "moves_for_a_longest_of_1": {"N#1": "-0.01 0.34 0.30", "N#2": "-0.07 0.23 0.87", "C#3": "0.00 0.11 0.74", "Si#4": "0.00 0.00 -0.05", "Si#5": "0.00 -0.26 -0.57", "Si#6": "0.11 0.01 -0.28", "Si#7": "-0.08 0.02 -0.24", "Si#8": "-0.15 -0.06 -0.09", "C#9": "-0.19 0.29 0.15", "C#10": "-0.09 0.12 0.48", "C#11": "0.02 -0.85 0.53", "Si#12": "0.15 -0.08 -0.10", "C#13": "0.19 0.25 0.09"}, "changes_of_bonds_with_those_moves": {"N#1–Si#5": 0.63, "N#2–Si#5": 1.16, "N#2–Si#6": 0.44, "N#2–Si#7": 0.3}, "isotopes_in_r²SCAN": [{"change": "¹⁵N in place of ¹⁴N at N#1 and N#2", "wavenumber_cm⁻¹": 702, "shift_cm⁻¹": -5.1}]}, {"r²SCAN_wavenumber_cm⁻¹": 693, "degeneracy": 1, "lies": "in the gap between the host's phonon bands, from 627 to 740 cm⁻¹", "shares_of_its_kinetic_energy": {"N#2": 0.13, "Si#5": 0.11, "C#9": 0.1, "C#10": 0.09, "C#13": 0.09, "N#1": 0.07, "C#3": 0.05, "C#11": 0.04, "Si#6": 0.03, "Si#7": 0.02}, "moves_for_a_longest_of_1": {"N#1": "-0.01 0.29 0.67", "N#2": "0.10 -0.99 -0.13", "C#3": "0.02 0.05 0.64", "Si#4": "0.00 0.15 -0.13", "Si#5": "-0.01 0.27 -0.59", "Si#6": "0.02 0.26 0.16", "Si#7": "-0.08 0.27 0.10", "Si#8": "-0.10 -0.16 0.03", "C#9": "-0.22 -0.88 -0.23", "C#10": "0.26 -0.07 -0.86", "C#11": "0.00 -0.49 0.32", "Si#12": "0.10 -0.13 0.02", "C#13": "0.28 -0.83 -0.17"}, "changes_of_bonds_with_those_moves": {"N#1–C#3": -0.23, "N#1–Si#4": -0.35, "N#1–Si#5": 1.2, "N#2–C#3": 0.1, "N#2–Si#5": -0.83, "N#2–Si#6": 0.5, "N#2–Si#7": 0.72}, "isotopes_in_r²SCAN": [{"change": "¹⁵N in place of ¹⁴N at N#1 and N#2", "wavenumber_cm⁻¹": 688, "shift_cm⁻¹": -4.7}]}], "light_atoms_in_r²SCAN": [{"atom": "N#1", "neighbours_Å": {"C#3": 1.436, "Si#4": 1.676, "Si#5": 1.744}, "principal_axes": [{"axis": "0.00 -0.95 0.31", "force_constant_eV/Å²": 61.3, "own_wavenumber_cm⁻¹": 1091, "quartiles_cm⁻¹": [1050, 1240, 1240]}, {"axis": "-0.01 0.31 0.95", "force_constant_eV/Å²": 31.9, "own_wavenumber_cm⁻¹": 788, "quartiles_cm⁻¹": [520, 710, 1050]}, {"axis": "1.00 0.01 0.01", "force_constant_eV/Å²": 5.19, "own_wavenumber_cm⁻¹": 317, "quartiles_cm⁻¹": [230, 260, 340]}]}, {"atom": "N#2", "neighbours_Å": {"C#3": 1.438, "Si#5": 1.814, "Si#6": 1.853, "Si#7": 1.855}, "principal_axes": [{"axis": "-0.01 -0.56 0.83", "force_constant_eV/Å²": 43.8, "own_wavenumber_cm⁻¹": 922, "quartiles_cm⁻¹": [620, 1130, 1130]}, {"axis": "0.00 0.83 0.56", "force_constant_eV/Å²": 28.4, "own_wavenumber_cm⁻¹": 742, "quartiles_cm⁻¹": [630, 710, 840]}, {"axis": "1.00 -0.01 0.00", "force_constant_eV/Å²": 24.3, "own_wavenumber_cm⁻¹": 687, "quartiles_cm⁻¹": [620, 620, 760]}]}], "bonds_by_method_Å": {"N#1–C#3": {"r²SCAN": 1.436, "HSE06": 1.43, "PBEsol": 1.432, "RPBE": 1.438}, "N#2–C#3": {"r²SCAN": 1.438, "HSE06": 1.432, "PBEsol": 1.428, "RPBE": 1.439}}, "host_crystal": {"primitive_cell_Å": ["3.0779 0.0000 0.0000", "-1.5390 2.6655 0.0000", "0.0000 0.0000 10.0772"], "supercell_matrices": {"96 sites": [[4, 2, 0], [-2, 2, 0], [1, 2, 1]]}}, "run_times": ["r²SCAN relaxation, force constants and local modes, in VASP, in the small cell (98 atoms): 6,497 s on 16 vCPUs (Intel Xeon).", "HSE06 relaxation and displacements, in VASP, in the small cell (98 atoms): 1,908 s on 32 vCPUs (AMD EPYC).", "PBEsol relaxation and displacements, in VASP, in the small cell (98 atoms): 390 s on 16 vCPUs (AMD EPYC).", "RPBE relaxation and displacements, in VASP, in the small cell (98 atoms): 395 s on 16 vCPUs (Intel Xeon).", "r²SCAN single point at another spin, in VASP, in the small cell (98 atoms): 130 s on 16 vCPUs (AMD EPYC)."]}